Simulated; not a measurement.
{"material": "Pna2₁ LiB₃O₅(100) on Ia-3 Gd₂O₃(110)", "family": "junctions of semiconductors and insulators", "design": {"substrate": "Gd2O3", "film": "LiB3O5", "fit": 1}, "method": "One abrupt interface between two stoichiometric slabs in vacuum, at 0 K, with the film strained to the substrate. Indices are on the axes of each space group's standard setting. Each crystal was relaxed beforehand in r²SCAN+rVV10 in VASP. The learned potential PET-MAD ranked its faces and endings, and with D3 chose the arrangement, and but for magnetic metals and some other magnets set the film's thinning and inner displacements and each slab's far face, which DFT holds as they are. r²SCAN+rVV10 in our DFT code (PAW, 480 eV, dipole correction) relaxed up to 6 Å on each side of the interface, and the same atoms of each slab alone, for up to three pairs of endings. The values are those of the pair with the highest work of separation less the cost of its two cuts, which is the potential's less what the bare slabs gain in DFT. Band edges are those of the unstrained bulk crystals in HSE06, plus any spin–orbit shift from r²SCAN in VASP, lined up by the atoms' potentials in each slab's middle, and followed to the interface along any field there.", "check_against_measurements": {"summary": "The valence offsets were compared with published measurements on 103 pairs, whatever face was measured, and the conduction offsets on 40, many of them derived from measured gaps. They were 0.91 and 0.93 eV off (root mean square). Half of the valence offsets were within 0.38 eV, but 19 missed by over 1 eV, and the worst by 3.9 eV. Sorted afterwards, those with a face that is said to be made neutral by a partly filled plane, or with a warning of a field, did no better than predicting no change, and those with a gap of over 6 eV were about 1.2 eV off. The work and the dipole are unchecked. About a fifth of the library was added after this comparison: most of its magnets, ordered alloys and semimetals, every crystal of over 24 atoms, and those with Pr, Nd or a noble gas.", "properties": {"valence offset": {"bar": "missed, with a mean error in a change of 0.92 eV, against a bar of 0.35 and 1.76 for predicting no change", "least_change_taken_as_resolved": "0.95 eV"}, "conduction offset": {"bar": "missed, with a mean error in a change of 0.70 eV, against a bar of 0.35 and 1.42 for predicting no change", "least_change_taken_as_resolved": "0.95 eV"}}}, "known_limit": "Where our DFT code holds a lanthanide's 4f shell in the core, it uses pslibrary's PAW files with an added f projector. That projector was set by agreement with VASP, so a repeat in VASP isn't wholly independent.", "warnings": ["The 4f electrons of Gd are held in the core, as for a trivalent atom, by pslibrary's PAW files with an added f projector that was set by agreement with VASP.", "Only those faces of Gd₂O₃ that have small cells were tried, so it may have one of lower energy.", "Only those faces of LiB₃O₅ that have small cells were tried, so it may have one of lower energy.", "Nothing tests how far the two crystals would react in time, or whether this interface could be grown. Other faces, endings or oxygen contents can give very different values."], "caution": "Some of these results are doubtful; see the notes after them.", "substrate": {"formula": "Gd2O3", "space_group": "Ia-3", "lattice_lengths_A": [10.717, 10.717, 10.717], "face": "(110)", "cells_in_the_ending": 1, "outer_planes_before_relaxing": "Gd₃O₃, GdO₃ at 0.4 Å, GdO₃ at 1.9 Å, Gd₃O₂ at 2.2 Å", "on_the_relaxed_bare_face": "each element's outermost atom lies at a depth of 0.0 Å for O and 0.0 Å for Gd", "hse06_gap_eV": 5.39, "r2scan_rvv10_gap_without_spin_orbit_coupling_eV": 4.34, "spin_orbit_coupling_included": true, "bare_ionisation_energy_eV": 5.69, "bare_electron_affinity_eV": 0.29}, "film": {"formula": "LiB3O5", "space_group": "Pna2_1", "lattice_lengths_A": [8.302, 7.328, 5.168], "face": "(100)", "cells_in_the_ending": 1, "outer_planes_before_relaxing": "O, B at 0.4 Å, BO at 0.7 Å, LiO₂ at 1.2 Å (the cut goes through a plane of O₂, and leaves it partly filled, with O)", "on_the_relaxed_bare_face": "each element's outermost atom lies at a depth of 0.0 Å for O, 0.4 Å for B and 1.1 Å for Li", "note": "The lattice lengths are the unstrained crystal's, and the bare levels the strained film's.", "hse06_gap_eV": 8.42, "r2scan_rvv10_gap_without_spin_orbit_coupling_eV": 7.15, "spin_orbit_coupling_included": false, "bare_ionisation_energy_eV": 8.84, "bare_electron_affinity_eV": 0.42}, "fit": "2 cells of LiB₃O₅(100) on 1 of Gd₂O₃(110), with [01-1] along [1-1-1], in 81.2 Å² and 280 atoms; the film is strained by +3.7% and +3.4% in the plane and −3.0% along its normal", "values": {"valence_offset_eV": -1.67, "conduction_offset_eV": 1.35, "work_of_separation_J_per_m2": 1.67, "shortest_distance_across_A": 1.41, "interface_dipole_eV": 1.48, "alignment": "straddling (type I), with the lower conduction edge in Gd₂O₃ and the higher valence edge in Gd₂O₃"}, "standard_errors": {}, "definitions": {"valence_offset_eV": "The film's valence edge less the substrate's.", "conduction_offset_eV": "The film's conduction edge less the substrate's.", "work_of_separation_J_per_m2": "The energy to part the interface into two relaxed slabs, with the film still strained.", "shortest_distance_across_A": "The shortest distance between an atom of the substrate and one of the film.", "interface_dipole_eV": "How far joining raises the film's levels against the substrate's, from where a common vacuum level puts them."}, "search": ["the learned potential PET-MAD, with D3's dispersion, relaxed 128 placings of 4 pairs of endings, and has a work of separation of 1.58 J/m² for this one", "Gd₂O₃ ends, before relaxing and in one cell of its face, in Gd₃O₃, GdO₃ at 0.4 Å, GdO₃ at 1.9 Å, Gd₃O₂ at 2.2 Å", "LiB₃O₅ ends, before relaxing and in one cell of its face, in O, B at 0.4 Å, BO at 0.7 Å, LiO₂ at 1.2 Å (the cut goes through a plane of O₂, and leaves it partly filled, with O)", "the potential has no spin, and was given Y in place of Gd"], "other_endings": ["in the same DFT with Gd₂O₃ ending in GdO₃, Gd₃O₂ at 0.4 Å, O at 0.6 Å, Gd₃O₃ at 2.1 Å, which ranks 0.24 J/m² behind: valence offset −1.41 eV, conduction offset +1.61 eV, dipole +1.53 eV and work of separation 1.44 J/m², with a bare ionisation energy of 5.90 eV for Gd₂O₃ and B–O nearest across (its joined cell's furthest atom, of Li, moved 0.88 Å)", "in the same DFT with LiB₃O₅ ending in LiO, B at 1.1 Å, O₂ at 1.6 Å, BO at 2.3 Å (the cut goes through a plane of LiO₂, and leaves it partly filled, with LiO), which ranks 0.93 J/m² behind: valence offset −2.70 eV, conduction offset +0.32 eV, dipole +0.93 eV and work of separation 0.90 J/m², with a bare ionisation energy of 9.32 eV for LiB₃O₅ and Li–O nearest across (its joined cell's furthest atom, of Li, moved 1.10 Å; less sure, for the start of a reaction or of mixing)"], "bonding": "shortest distance across 1.41 Å (B–O, the film's atom first); contacts within 1.17 times their covalent radii and 0.7 Å of both atoms' shortest: B–O 3.7 per nm² at 1.41–1.44 Å, O–Gd 11.1 per nm² at 2.39–3.00 Å, B–Gd 1.2 per nm² at 2.94 Å, Li–Gd 1.2 per nm² at 3.51 Å", "structure": {"cell_A": [[9.281, 0.0, 0.0], [-3.094, 8.75, 0.0], [0.0, 0.0, 51.2]], "symbols": "O Gd O O Gd Gd O O Gd O Gd O O O Gd Gd O O O Gd O Gd O O Gd Gd O O Gd O Gd O O O Gd Gd O O O Gd O Gd O O Gd Gd O O Gd O Gd O O O Gd Gd O O O Gd O Gd O O Gd Gd O O Gd O Gd O O O Gd Gd O O O Gd O Gd O O Gd Gd O O Gd O Gd O O O Gd Gd O O O Gd O B B O O O Li O B B O Li O O O B B O O B B O O O Li O B B O Li O O O B B O O B B O O O Li O B B O Li O O O B B O O B B O O O Li O B B O Li O O O B B O O B B O O O Li O B B O Li O O O B B O O B B O O O Li O B B O Li O O O B B O O B B O O O Li O B B O Li O O O B B O O B B O O O Li O B B O Li O O O B B O O B B O O O Li O B B O Li O O O B B O O B B O O O Li O B B O Li O O O B B O", "substrate_atoms": 100, "positions_from_the_learned_potential_A": [[0.88, 4.3, 6.68], [4.34, 0.21, 6.87], [3.85, 2.33, 6.74], [6.72, 5.98, 6.91], [1.56, 2.26, 7.05], [4.66, 6.6, 7.06], [2.48, 7.08, 6.95], [-0.64, 2.02, 7.25], [-1.24, 4.23, 7.21], [2.29, 0.02, 7.28], [1.75, 5.41, 8.37], [5.31, 7.93, 8.58], [5.32, 0.85, 8.66], [4.09, 5.29, 8.65], [4.47, 3.04, 8.75], [-1.75, 7.35, 8.66], [6.68, 3.42, 8.88], [2.13, 3.16, 8.95], [-0.47, 5.47, 8.89], [7.56, 1.28, 8.98], [-0.74, 8.64, 10.29], [4.43, 6.73, 10.42], [2.1, 6.54, 10.37], [-0.47, 2.34, 10.55], [-1.54, 4.38, 10.63], [4.63, 0.0, 10.64], [6.66, 6.42, 10.69], [4.1, 2.22, 10.87], [1.75, 2.04, 10.86], [6.93, 0.08, 10.95], [-1.35, 7.52, 12.23], [6.68, 3.27, 12.3], [4.1, 5.64, 12.32], [-0.49, 5.32, 12.4], [1.74, 5.74, 12.47], [7.93, 1.37, 12.47], [2.08, 3.5, 12.54], [0.86, 7.94, 12.62], [0.86, 0.82, 12.64], [4.45, 3.42, 12.71], [3.95, 8.74, 14.04], [7.54, 4.51, 14.13], [-2.35, 6.8, 14.14], [3.83, 1.87, 14.27], [4.64, 6.56, 14.36], [1.55, 2.19, 14.36], [-0.74, 2.5, 14.46], [2.35, 6.32, 14.59], [1.74, 8.61, 14.6], [5.33, 4.38, 14.68], [7.93, 0.96, 16.02], [2.24, 3.55, 16.09], [-0.86, 5.19, 16.11], [1.01, 0.88, 16.19], [-1.74, 7.38, 16.26], [4.45, 3.01, 16.26], [0.49, 7.81, 16.33], [5.18, 7.49, 16.41], [5.7, 1.11, 16.42], [1.35, 5.61, 16.5], [5.45, 4.3, 17.83], [1.35, 2.32, 17.92], [8.27, 2.14, 17.93], [2.6, 6.7, 18.06], [4.64, 0.0, 18.15], [-1.55, 4.38, 18.15], [3.58, 2.05, 18.25], [-2.08, 6.61, 18.38], [4.83, 6.43, 18.39], [0.74, 4.45, 18.47], [4.85, 3.16, 19.8], [0.47, 7.67, 19.85], [1.03, 1.25, 19.82], [5.7, 0.94, 19.95], [7.91, 1.36, 19.98], [1.75, 5.74, 20.02], [5.18, 7.89, 20.03], [7.06, 3.59, 20.15], [3.93, 5.19, 20.09], [-1.76, 7.79, 20.23], [0.89, 4.4, 21.68], [4.42, 0.09, 21.64], [3.82, 2.32, 21.66], [6.93, 6.32, 21.84], [1.54, 2.19, 21.8], [4.61, 6.59, 21.87], [2.31, 6.9, 21.94], [-0.66, 1.94, 21.99], [-1.4, 4.26, 22.15], [2.21, 0.02, 22.23], [1.85, 5.33, 23.53], [5.28, 8.0, 23.44], [5.28, 0.62, 23.77], [3.9, 4.93, 23.04], [4.43, 3.02, 23.67], [-1.91, 7.64, 23.72], [6.49, 3.12, 23.33], [2.06, 2.9, 23.96], [-0.8, 5.6, 24.02], [7.74, 1.34, 23.88], [-0.15, 6.05, 44.52], [7.29, 1.67, 43.99], [-1.04, 7.05, 44.1], [-2.32, 6.96, 43.94], [7.96, 0.45, 43.78], [1.69, 7.18, 43.51], [0.67, 0.05, 43.4], [-0.42, 8.27, 43.66], [0.81, 8.17, 43.08], [4.24, 8.6, 42.7], [1.35, 2.89, 42.4], [6.29, 6.3, 42.33], [6.51, 0.62, 41.96], [4.18, 0.19, 42.0], [0.59, 0.9, 41.52], [0.43, 2.27, 41.54], [5.41, 0.07, 41.2], [-0.5, 3.0, 40.85], [-2.03, 7.37, 40.77], [0.69, 0.02, 40.35], [-1.11, 6.66, 40.05], [-0.96, 5.28, 40.01], [8.63, 0.01, 39.71], [1.68, 0.57, 39.44], [7.79, 1.86, 39.45], [-0.17, 7.31, 39.25], [-0.45, 8.61, 38.83], [5.28, 7.87, 38.71], [0.86, 3.36, 38.29], [-0.79, 4.62, 38.08], [6.24, 7.12, 38.14], [3.36, 0.38, 37.78], [8.46, 1.97, 37.5], [0.52, 2.27, 37.49], [2.94, 1.68, 37.19], [1.48, 1.59, 36.79], [-0.07, 5.97, 36.74], [7.58, 1.68, 36.33], [-1.02, 6.65, 36.03], [6.91, 6.35, 36.02], [7.99, 0.38, 35.75], [1.61, 7.13, 35.38], [0.76, 0.25, 35.44], [-0.69, 7.73, 35.23], [0.64, 7.87, 34.82], [4.19, 8.61, 34.69], [1.37, 2.93, 34.28], [6.24, 6.24, 34.07], [6.32, 0.57, 34.08], [3.99, 0.01, 33.81], [0.58, 0.92, 33.48], [0.44, 2.29, 33.47], [5.33, 0.03, 33.17], [-0.48, 3.0, 32.75], [-2.03, 7.37, 32.72], [0.69, 0.03, 32.31], [-1.11, 6.67, 32.01], [-0.96, 5.29, 31.99], [8.63, 0.01, 31.66], [1.68, 0.57, 31.39], [7.79, 1.86, 31.4], [-0.17, 7.31, 31.2], [-0.45, 8.61, 30.78], [5.28, 7.87, 30.66], [0.86, 3.36, 30.24], [-0.79, 4.62, 30.03], [6.24, 7.12, 30.09], [3.37, 0.39, 29.73], [8.48, 1.97, 29.4], [0.55, 2.27, 29.42], [2.96, 1.68, 29.15], [1.52, 1.61, 28.71], [-0.1, 5.97, 28.67], [7.62, 1.66, 28.24], [-1.08, 6.57, 27.9], [6.86, 6.28, 27.98], [8.02, 0.39, 27.63], [1.6, 7.12, 27.36], [0.35, 1.33, 26.9], [-0.73, 7.52, 26.93], [0.63, 7.73, 26.66], [4.22, 8.56, 26.62], [1.44, 2.92, 26.27], [5.71, 5.73, 26.49], [6.41, 0.51, 25.86], [0.9, 8.67, 25.68], [0.66, 1.1, 24.91], [0.98, 2.52, 24.86], [2.24, 8.62, 24.97], [-0.3, 3.27, 24.52], [6.04, 1.67, 44.52], [1.1, 6.04, 43.99], [5.15, 2.68, 44.1], [3.86, 2.59, 43.94], [1.78, 4.83, 43.78], [7.88, 2.81, 43.51], [3.76, 4.42, 43.4], [5.76, 3.9, 43.66], [7.0, 3.8, 43.08], [1.14, 4.22, 42.7], [4.44, 7.27, 42.4], [3.2, 1.93, 42.33], [0.33, 4.99, 41.96], [7.27, 4.56, 42.0], [3.68, 5.28, 41.52], [3.53, 6.65, 41.54], [-0.78, 4.45, 41.2], [2.6, 7.37, 40.85], [4.16, 2.99, 40.77], [3.78, 4.4, 40.35], [5.08, 2.28, 40.05], [5.23, 0.91, 40.01], [2.44, 4.38, 39.71], [4.77, 4.95, 39.44], [1.6, 6.23, 39.45], [6.01, 2.93, 39.25], [5.74, 4.24, 38.83], [2.19, 3.5, 38.71], [3.95, 7.73, 38.29], [5.4, 0.25, 38.08], [3.15, 2.75, 38.14], [6.45, 4.75, 37.78], [2.27, 6.35, 37.5], [3.61, 6.65, 37.49], [6.04, 6.05, 37.19], [4.57, 5.97, 36.79], [6.12, 1.59, 36.74], [1.39, 6.06, 36.33], [5.16, 2.27, 36.03], [3.82, 1.97, 36.02], [1.81, 4.75, 35.75], [7.79, 2.75, 35.38], [3.85, 4.62, 35.44], [5.5, 3.36, 35.23], [6.83, 3.5, 34.82], [1.1, 4.24, 34.69], [4.46, 7.31, 34.28], [3.15, 1.86, 34.07], [0.13, 4.95, 34.08], [7.09, 4.38, 33.81], [3.67, 5.29, 33.48], [3.54, 6.67, 33.47], [-0.86, 4.41, 33.17], [2.61, 7.38, 32.75], [4.15, 3.0, 32.72], [3.78, 4.41, 32.31], [5.08, 2.29, 32.01], [5.23, 0.92, 31.99], [2.44, 4.38, 31.66], [4.77, 4.95, 31.39], [1.6, 6.23, 31.4], [6.01, 2.93, 31.2], [5.74, 4.24, 30.78], [2.19, 3.5, 30.66], [3.95, 7.73, 30.24], [5.4, 0.25, 30.03], [3.15, 2.75, 30.09], [6.47, 4.75, 29.75], [2.25, 6.36, 29.47], [3.61, 6.62, 29.46], [6.04, 6.04, 29.17], [4.56, 5.91, 28.78], [6.18, 1.59, 28.61], [1.37, 6.05, 28.31], [5.23, 2.26, 27.9], [3.86, 2.01, 27.97], [1.77, 4.71, 27.82], [7.9, 2.69, 27.24], [3.67, 4.47, 27.52], [5.6, 3.29, 27.02], [6.97, 3.5, 26.68], [1.2, 4.22, 26.67], [4.5, 7.26, 26.3], [2.8, 1.44, 26.42], [0.43, 5.04, 25.92], [7.27, 4.5, 25.82], [3.62, 5.17, 25.71], [3.53, 6.5, 25.61], [-0.68, 4.61, 25.06], [2.59, 7.17, 24.83]], "relaxed_positions_A": [[0.88, 4.3, 6.68], [4.34, 0.21, 6.87], [3.85, 2.33, 6.74], [6.72, 5.98, 6.91], [1.56, 2.26, 7.05], [4.66, 6.6, 7.06], [2.48, 7.08, 6.95], [-0.64, 2.02, 7.25], [-1.24, 4.23, 7.21], [2.29, 0.02, 7.28], [1.75, 5.41, 8.37], [5.31, 7.93, 8.58], [5.32, 0.85, 8.66], [4.09, 5.29, 8.65], [4.47, 3.04, 8.75], [-1.75, 7.35, 8.66], [6.68, 3.42, 8.88], [2.13, 3.16, 8.95], [-0.47, 5.47, 8.89], [7.56, 1.28, 8.98], [-0.74, 8.64, 10.29], [4.43, 6.73, 10.42], [2.1, 6.54, 10.37], [-0.47, 2.34, 10.55], [-1.54, 4.38, 10.63], [4.63, 0.0, 10.64], [6.66, 6.42, 10.69], [4.1, 2.22, 10.87], [1.75, 2.04, 10.86], [6.93, 0.08, 10.95], [-1.35, 7.52, 12.23], [6.68, 3.27, 12.3], [4.1, 5.64, 12.32], [-0.49, 5.32, 12.4], [1.74, 5.74, 12.47], [7.93, 1.37, 12.47], [2.08, 3.5, 12.54], [0.86, 7.94, 12.62], [0.86, 0.82, 12.64], [4.45, 3.42, 12.71], [3.95, 8.74, 14.04], [7.54, 4.51, 14.13], [-2.35, 6.8, 14.14], [3.83, 1.87, 14.27], [4.64, 6.56, 14.36], [1.55, 2.19, 14.36], [-0.74, 2.5, 14.46], [2.35, 6.32, 14.59], [1.74, 8.61, 14.6], [5.33, 4.38, 14.68], [7.93, 0.96, 16.02], [2.24, 3.55, 16.09], [-0.86, 5.19, 16.11], [1.01, 0.88, 16.19], [-1.74, 7.38, 16.26], [4.45, 3.01, 16.26], [0.49, 7.81, 16.33], [5.18, 7.49, 16.41], [5.7, 1.11, 16.42], [1.35, 5.61, 16.5], [5.45, 4.3, 17.83], [1.35, 2.32, 17.92], [8.27, 2.14, 17.93], [2.6, 6.7, 18.06], [4.64, 0.0, 18.15], [-1.55, 4.38, 18.15], [3.58, 2.05, 18.25], [-2.08, 6.61, 18.38], [4.83, 6.43, 18.39], [0.74, 4.45, 18.47], [4.84, 3.16, 19.85], [0.49, 7.67, 19.91], [1.03, 1.25, 19.88], [5.69, 0.94, 20.0], [7.92, 1.36, 20.02], [1.74, 5.74, 20.06], [5.19, 7.88, 20.08], [7.06, 3.6, 20.2], [3.92, 5.2, 20.14], [-1.76, 7.78, 20.29], [0.87, 4.4, 21.75], [4.44, 0.11, 21.72], [3.84, 2.34, 21.77], [6.93, 6.34, 21.94], [1.55, 2.2, 21.88], [4.6, 6.59, 21.94], [2.29, 6.88, 22.04], [-0.69, 1.92, 22.08], [-1.41, 4.25, 22.23], [2.22, 0.02, 22.31], [1.81, 5.32, 23.64], [5.27, 7.97, 23.57], [5.3, 0.6, 23.91], [3.88, 4.92, 23.11], [4.42, 3.02, 23.84], [-1.9, 7.64, 23.84], [6.5, 3.13, 23.46], [2.04, 2.9, 24.08], [-0.79, 5.59, 24.15], [7.73, 1.32, 24.01], [-0.14, 6.03, 44.65], [7.29, 1.65, 44.12], [-1.03, 7.03, 44.23], [-2.32, 6.94, 44.06], [7.97, 0.43, 43.9], [1.7, 7.16, 43.63], [0.67, 0.03, 43.53], [-0.42, 8.25, 43.79], [0.82, 8.15, 43.21], [4.24, 8.58, 42.83], [1.35, 2.87, 42.53], [6.29, 6.28, 42.46], [6.52, 0.6, 42.09], [4.18, 0.17, 42.13], [0.59, 0.88, 41.65], [0.44, 2.25, 41.67], [5.41, 0.05, 41.33], [-0.49, 2.98, 40.97], [-2.03, 7.35, 40.89], [0.69, 0.0, 40.48], [-1.11, 6.64, 40.18], [-0.95, 5.26, 40.14], [8.64, -0.01, 39.84], [1.68, 0.55, 39.57], [7.8, 1.84, 39.58], [-0.17, 7.29, 39.37], [-0.44, 8.59, 38.96], [5.28, 7.85, 38.83], [0.86, 3.34, 38.42], [-0.78, 4.6, 38.21], [6.25, 7.1, 38.26], [3.36, 0.36, 37.9], [8.46, 1.95, 37.62], [0.53, 2.25, 37.62], [2.95, 1.66, 37.31], [1.49, 1.57, 36.91], [-0.06, 5.95, 36.86], [7.59, 1.66, 36.46], [-1.02, 6.63, 36.16], [6.92, 6.33, 36.15], [8.0, 0.36, 35.88], [1.61, 7.11, 35.51], [0.76, 0.23, 35.57], [-0.68, 7.71, 35.36], [0.64, 7.85, 34.94], [4.2, 8.59, 34.82], [1.38, 2.91, 34.41], [6.25, 6.22, 34.19], [6.33, 0.55, 34.21], [4.0, -0.01, 33.94], [0.58, 0.9, 33.61], [0.45, 2.27, 33.59], [5.33, 0.01, 33.29], [-0.48, 2.98, 32.88], [-2.03, 7.35, 32.85], [0.69, 0.01, 32.43], [-1.1, 6.65, 32.13], [-0.96, 5.27, 32.12], [8.64, -0.01, 31.79], [1.68, 0.55, 31.52], [7.8, 1.84, 31.53], [-0.17, 7.29, 31.32], [-0.44, 8.59, 30.91], [5.28, 7.85, 30.78], [0.86, 3.34, 30.37], [-0.78, 4.6, 30.16], [6.25, 7.1, 30.21], [3.37, 0.37, 29.86], [8.47, 1.95, 29.53], [0.55, 2.24, 29.55], [2.96, 1.66, 29.27], [1.52, 1.58, 28.84], [-0.1, 5.95, 28.8], [7.61, 1.65, 28.37], [-1.07, 6.54, 28.03], [6.87, 6.26, 28.11], [8.02, 0.37, 27.77], [1.6, 7.11, 27.5], [0.35, 1.31, 27.01], [-0.73, 7.49, 27.06], [0.63, 7.71, 26.78], [4.21, 8.54, 26.76], [1.44, 2.91, 26.4], [5.76, 5.75, 26.58], [6.37, 0.49, 26.03], [0.89, 8.63, 25.8], [0.67, 1.1, 25.05], [0.98, 2.52, 24.98], [2.24, 8.6, 25.1], [-0.3, 3.26, 24.65], [6.05, 1.65, 44.65], [1.11, 6.02, 44.12], [5.15, 2.66, 44.23], [3.87, 2.57, 44.06], [1.78, 4.81, 43.9], [7.88, 2.79, 43.63], [3.77, 4.4, 43.53], [5.77, 3.88, 43.79], [7.0, 3.78, 43.21], [1.15, 4.2, 42.83], [4.45, 7.25, 42.53], [3.2, 1.91, 42.46], [0.33, 4.97, 42.09], [7.28, 4.54, 42.13], [3.68, 5.26, 41.65], [3.53, 6.62, 41.67], [-0.77, 4.43, 41.33], [2.6, 7.35, 40.97], [4.16, 2.97, 40.89], [3.79, 4.38, 40.48], [5.08, 2.26, 40.18], [5.23, 0.89, 40.14], [2.45, 4.36, 39.84], [4.78, 4.93, 39.57], [1.61, 6.21, 39.58], [6.02, 2.91, 39.37], [5.74, 4.22, 38.96], [2.19, 3.48, 38.83], [3.96, 7.71, 38.42], [5.41, 0.23, 38.21], [3.15, 2.73, 38.26], [6.46, 4.73, 37.9], [2.27, 6.33, 37.62], [3.62, 6.63, 37.62], [6.04, 6.03, 37.31], [4.58, 5.95, 36.91], [6.13, 1.57, 36.86], [1.4, 6.04, 36.46], [5.17, 2.25, 36.16], [3.82, 1.95, 36.15], [1.81, 4.73, 35.88], [7.8, 2.73, 35.51], [3.86, 4.6, 35.57], [5.5, 3.34, 35.36], [6.83, 3.48, 34.94], [1.1, 4.22, 34.82], [4.47, 7.29, 34.41], [3.15, 1.84, 34.19], [0.14, 4.93, 34.21], [7.09, 4.36, 33.94], [3.68, 5.27, 33.61], [3.54, 6.65, 33.59], [-0.85, 4.39, 33.29], [2.61, 7.35, 32.88], [4.16, 2.98, 32.85], [3.79, 4.39, 32.43], [5.09, 2.27, 32.13], [5.23, 0.9, 32.12], [2.45, 4.36, 31.79], [4.78, 4.93, 31.52], [1.61, 6.21, 31.53], [6.02, 2.91, 31.32], [5.74, 4.22, 30.91], [2.19, 3.48, 30.78], [3.96, 7.71, 30.37], [5.41, 0.23, 30.16], [3.15, 2.73, 30.21], [6.48, 4.73, 29.88], [2.25, 6.35, 29.61], [3.61, 6.6, 29.58], [6.04, 6.02, 29.29], [4.57, 5.88, 28.91], [6.17, 1.57, 28.75], [1.37, 6.03, 28.44], [5.22, 2.22, 28.02], [3.85, 1.97, 28.08], [1.79, 4.7, 27.94], [7.89, 2.69, 27.38], [3.69, 4.45, 27.62], [5.59, 3.25, 27.13], [6.96, 3.48, 26.81], [1.2, 4.2, 26.81], [4.5, 7.24, 26.43], [2.79, 1.41, 26.49], [0.41, 5.03, 26.07], [7.26, 4.48, 25.95], [3.65, 5.15, 25.81], [3.55, 6.48, 25.71], [-0.68, 4.6, 25.18], [2.6, 7.15, 24.96]], "largest_force_eV_per_A": 0.062}, "notes_on_the_results": {"warnings": ["LiB₃O₅'s bare levels, and so the dipole, are those of its partly filled plane, and may be far from a real surface's. So may the line-up, where the crystals hardly bond.", "The joined cell has rearranged, moving an atom of Li in LiB₃O₅ by 1.3 Å, and another search could end elsewhere."]}, "run_times": ["structure search with the learned potential PET-MAD and D3 (280 atoms): 2,063 s on 16 vCPUs (AMD EPYC).", "r²SCAN+rVV10 potentials and edges of a bulk crystal in our DFT code (40 atoms): 15 s on 16 vCPUs (AMD EPYC).", "HSE06 band edges of a bulk crystal in our DFT code (40 atoms): 206 s on 60 vCPUs (AMD EPYC).", "r²SCAN+rVV10 potentials and edges of a bulk crystal in our DFT code (36 atoms): 8 s on 16 vCPUs (AMD EPYC).", "HSE06 band edges of a bulk crystal in our DFT code (36 atoms): 11 s on 60 vCPUs (AMD EPYC).", "r²SCAN+rVV10 relaxation of a slab in our DFT code, 9 runs (100 to 280 atoms): 296 to 4,512 s each on 16 vCPUs (AMD EPYC, Intel Xeon).", "r²SCAN+rVV10 single point of a slab in our DFT code, 3 runs (280 atoms): 612 to 1,614 s each on 60 vCPUs (AMD EPYC, Intel Xeon).", "r²SCAN+rVV10 single point of a slab in our DFT code, 2 runs (100 atoms): 434 to 812 s each on 16 vCPUs (Intel Xeon).", "r²SCAN+rVV10 relaxation of a slab in our DFT code, 2 runs (180 atoms): 109 to 570 s each on 16 vCPUs (AMD EPYC, Intel Xeon).", "r²SCAN+rVV10 single point of a slab in our DFT code, 2 runs (180 atoms): 123 to 397 s each on 16 vCPUs (Intel Xeon)."]}